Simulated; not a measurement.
{"material": "Pm-3n V₃Sn(110) on F-43m AlSb(110)", "family": "metals on semiconductors and insulators", "design": {"substrate": "AlSb", "film": "V3Sn", "fit": 1}, "method": "One abrupt interface between two stoichiometric slabs in vacuum, at 0 K, with the film strained to the substrate. Indices are on the axes of each space group's standard setting. Each crystal was relaxed beforehand in r²SCAN+rVV10 in VASP. The learned potential PET-MAD ranked its faces and endings, and with D3 chose the arrangement, and but for magnetic metals and some other magnets set the film's thinning and inner displacements and each slab's far face, which DFT holds as they are. r²SCAN+rVV10 in our DFT code (PAW, 480 eV, dipole correction) relaxed up to 6 Å on each side of the interface, and the same atoms of each slab alone, for up to three pairs of endings. The values are those of the pair with the highest work of separation less the cost of its two cuts, which is the potential's less what the bare slabs gain in DFT. Band edges are those of the unstrained bulk crystals in HSE06, plus any spin–orbit shift from r²SCAN in VASP, lined up by the atoms' potentials in each slab's middle, and followed to the interface along any field there.", "check_against_measurements": {"summary": "The barriers were compared with published measurements on 249 pairs, whatever face was measured and with a pair's two barriers related by its measured gap, and were 0.45 eV off for electrons and 0.53 for holes (root mean square), with the largest misses on wide gaps. Their differences between two substrates under one metal beat predicting none, though for electrons only narrowly without the gaps of over 5 eV, but those between two metals on one substrate didn't: they were 0.44 eV off against 0.38, though 70% of those measured at 0.2 eV or more had the right sign. The works were compared with those of 62 pairs, mostly from liquid drops on ceramics or glass and then raised by 28% (the median by which the solid metals' calculated surface energies exceed their liquids' measured surface tensions), and were 0.76 J/m² too high on average, most of all on nitrides, SiC and diamond, and their differences were worse than predicting none (1.04 against 0.54 J/m²). The dipole is unchecked. Where two metals' barriers were calculated to differ by 0.65 eV or more, the measured difference was typically a third of that, so a ranking of metals is the calculation's, and may not hold in real contacts. The 25 electron barriers that were calculated at 0.6 eV or less, with 1.5 eV or more for holes, were 0.5 eV too low on average. About a fifth of the library was added after this comparison: most of its magnets, ordered alloys and semimetals, every crystal of over 24 atoms, and those with Pr, Nd or a noble gas. Eleven electron barriers with those metals, seven of them Cr's, were then 0.77 eV off, or 0.43 without Cr on BN, which was 2.2 eV too low. Three more were stopped unfinished.", "properties": {"electron barrier": {"bar": "missed, with an error in a change of substrate of 0.63 eV, against a bar of 0.40 and 1.31 for predicting no change", "least_change_taken_as_resolved": "0.65 eV"}, "hole barrier": {"bar": "missed, with an error in a change of substrate of 0.80 eV, against a bar of 0.40 and 1.71 for predicting no change", "least_change_taken_as_resolved": "0.8 eV"}}, "failed": {"a barrier's change between two metals on one substrate": "an error of 0.44 eV, against a bar of 0.40 and 0.38 for predicting no change", "work of separation": "an error in a change of 1.04 J/m², against a bar of 0.45 and 0.54 for predicting no change"}}, "known_limit": "Against measurements of liquid metals on crystals with a gap, this method's works of separation did worse than predicting no change. They are those of ideal, clean faces, and can be many times the measured ones, above all on diamond, SiC and nitrides. Our DFT code often warns that a k-mesh, which is shifted off Γ, lacks the crystal's symmetry. For 107 bulk crystals with that warning, the HSE06 gaps were within 0.1 eV of VASP's. Its effect on the slabs is untested.", "warnings": ["Nothing tests how far the two crystals would react in time, or whether this interface could be grown. Other faces, endings or oxygen contents can give very different values."], "caution": "Some of these results are doubtful; see the notes after them.", "substrate": {"formula": "AlSb", "space_group": "F-43m", "lattice_lengths_A": [6.165, 6.165, 6.165], "face": "(110)", "cells_in_the_ending": 1, "outer_planes_before_relaxing": "AlSb, AlSb at 2.2 Å", "on_the_relaxed_bare_face": "each element's outermost atom lies at a depth of 0.0 Å for Sb and 0.8 Å for Al", "hse06_gap_eV": 1.55, "r2scan_rvv10_gap_without_spin_orbit_coupling_eV": 1.45, "spin_orbit_coupling_included": true, "bare_ionisation_energy_eV": 5.07, "bare_electron_affinity_eV": 3.51}, "film": {"formula": "V3Sn", "space_group": "Pm-3n", "lattice_lengths_A": [4.928, 4.928, 4.928], "face": "(110)", "cells_in_the_ending": 1, "outer_planes_before_relaxing": "V₂, V₂ at 0.9 Å, V₂ at 1.7 Å, Sn₂ at 2.6 Å", "on_the_relaxed_bare_face": "each element's outermost atom lies at a depth of 0.0 Å for V and 2.4 Å for Sn", "note": "The lattice lengths are the unstrained crystal's, and the bare levels the strained film's.", "bare_work_function_eV": 3.88}, "fit": "3 cells of V₃Sn(110) on 4 of AlSb(110), with [1-11] along [1-10], in 107.5 Å² and 184 atoms; the film is strained by +2.2% and +2.2% in the plane and −2.3% along its normal", "values": {"electron_barrier_eV": 0.85, "hole_barrier_eV": 0.71, "work_of_separation_J_per_m2": 3.43, "shortest_distance_across_A": 2.46, "interface_dipole_eV": -0.48}, "standard_errors": {}, "definitions": {"electron_barrier_eV": "The substrate's conduction edge less the Fermi level.", "hole_barrier_eV": "The Fermi level less the substrate's valence edge.", "work_of_separation_J_per_m2": "The energy to part the interface into two relaxed slabs, with the film still strained.", "shortest_distance_across_A": "The shortest distance between an atom of the substrate and one of the film.", "interface_dipole_eV": "How far joining raises the film's levels against the substrate's, from where a common vacuum level puts them."}, "search": ["the learned potential PET-MAD, with D3's dispersion, relaxed 32 placings of 3 pairs of endings, and has a work of separation of 3.56 J/m² for this one", "AlSb ends, before relaxing and in one cell of its face, in AlSb, AlSb at 2.2 Å", "V₃Sn ends, before relaxing and in one cell of its face, in V₂, V₂ at 0.9 Å, V₂ at 1.7 Å, Sn₂ at 2.6 Å"], "other_endings": ["in the same DFT with V₃Sn ending in Sn, V₂ at 0.9 Å, V₂ at 1.7 Å, V₂ at 2.6 Å (the cut goes through a plane of Sn₂, and leaves it partly filled, with Sn), which ranks 1.41 J/m² behind: electron barrier 1.12 eV, hole barrier 0.44 eV, dipole +0.01 eV and work of separation 2.06 J/m², with a bare work function of 4.64 eV for V₃Sn and V–Al nearest across (its joined cell's furthest atom, of Sb, moved 2.09 Å; less sure, for a rearranged joined cell)"], "bonding": "shortest distance across 2.46 Å (V–Al, the film's atom first); contacts within 1.17 times their covalent radii and 0.7 Å of both atoms' shortest: V–Al 23.3 per nm² at 2.46–3.08 Å, V–Sb 19.5 per nm² at 2.58–3.29 Å", "structure": {"cell_A": [[8.719, 0.0, 0.0], [0.0, 12.33, 0.0], [0.0, 0.0, 50.4]], "symbols": "Al Sb Al Sb Al Sb Al Sb Al Sb Al Sb Al Sb Al Sb Al Sb Al Sb Al Sb Al Sb Al Sb Al Sb Al Sb Al Sb Al Sb Al Sb Al Sb Al Sb Al Sb Al Sb Al Sb Al Sb Al Sb Al Sb Al Sb Al Sb Al Sb Al Sb Al Sb Al Sb Al Sb Al Sb Al Sb Al Sb Al Sb Al Sb Al Sb Al Sb Al Sb Al Sb Al Sb Al Sb Sn Sn V V V V V V Sn Sn V V V V V V Sn Sn V V V V V V Sn Sn V V V V V V Sn Sn V V V V V V Sn Sn V V V V V V Sn Sn V V V V V V Sn Sn V V V V V V Sn Sn V V V V V V Sn Sn V V V V V V Sn Sn V V V V V V Sn Sn V V V V V V", "substrate_atoms": 88, "positions_from_the_learned_potential_A": [[8.71, 0.49, 8.23], [2.18, 1.73, 7.42], [2.18, 3.06, 9.75], [0.0, 4.61, 9.89], [8.72, 0.02, 12.05], [2.18, 1.57, 12.0], [2.18, 3.08, 14.2], [0.0, 4.62, 14.2], [0.0, 0.0, 16.38], [2.18, 1.54, 16.38], [2.18, 3.08, 18.56], [0.0, 4.62, 18.56], [0.0, 0.0, 20.74], [2.18, 1.54, 20.74], [2.18, 3.08, 22.92], [0.0, 4.62, 22.92], [8.63, 0.04, 25.04], [2.18, 1.45, 25.04], [2.26, 2.88, 27.25], [0.12, 4.38, 27.14], [7.85, 9.68, 29.65], [2.21, 1.29, 29.39], [8.71, 6.65, 8.23], [2.18, 7.9, 7.42], [2.18, 9.22, 9.75], [0.0, 10.77, 9.89], [8.72, 6.19, 12.05], [2.18, 7.74, 12.0], [2.18, 9.25, 14.2], [0.0, 10.79, 14.2], [0.0, 6.17, 16.38], [2.18, 7.71, 16.38], [2.18, 9.25, 18.56], [0.0, 10.79, 18.56], [0.0, 6.17, 20.74], [2.18, 7.71, 20.74], [2.18, 9.25, 22.92], [0.0, 10.79, 22.92], [0.0, 6.17, 25.1], [2.2, 7.71, 25.07], [2.15, 9.72, 26.83], [8.67, 11.14, 27.4], [0.86, 5.42, 29.55], [1.36, 8.1, 28.77], [4.35, 0.49, 8.23], [6.54, 1.73, 7.42], [6.54, 3.06, 9.75], [4.36, 4.61, 9.89], [4.36, 0.02, 12.05], [6.54, 1.57, 12.0], [6.54, 3.08, 14.2], [4.36, 4.62, 14.2], [4.36, 0.0, 16.38], [6.54, 1.54, 16.38], [6.54, 3.08, 18.56], [4.36, 4.62, 18.56], [4.36, 0.0, 20.74], [6.54, 1.54, 20.74], [6.54, 3.08, 22.92], [4.36, 4.62, 22.92], [4.37, 0.0, 25.07], [6.5, 1.56, 25.07], [6.57, 3.01, 27.27], [4.36, 4.5, 27.3], [3.51, 9.6, 29.62], [6.41, 1.37, 29.39], [4.35, 6.65, 8.23], [6.54, 7.9, 7.42], [6.54, 9.22, 9.75], [4.36, 10.77, 9.89], [4.36, 6.19, 12.05], [6.54, 7.74, 12.0], [6.54, 9.25, 14.2], [4.36, 10.79, 14.2], [4.36, 6.17, 16.38], [6.54, 7.71, 16.38], [6.54, 9.25, 18.56], [4.36, 10.79, 18.56], [4.36, 6.17, 20.74], [6.54, 7.71, 20.74], [6.54, 9.25, 22.92], [4.36, 10.79, 22.92], [4.37, 6.16, 25.14], [6.55, 7.74, 25.15], [6.49, 9.29, 27.38], [4.48, 11.01, 27.41], [5.07, 5.49, 29.69], [7.22, 6.81, 28.7], [0.7, 5.53, 42.98], [5.04, 5.54, 42.98], [7.23, 3.99, 42.09], [4.33, 2.96, 42.09], [2.87, 5.53, 41.18], [4.32, 7.58, 41.18], [5.83, 4.97, 40.43], [5.71, 1.97, 40.42], [3.6, 3.47, 39.53], [2.13, 7.59, 39.52], [4.3, 6.05, 38.77], [1.43, 5.0, 38.77], [5.77, 3.48, 37.86], [7.22, 5.53, 37.86], [2.88, 7.06, 36.96], [2.86, 3.99, 36.96], [0.69, 5.53, 36.16], [5.05, 5.53, 36.15], [7.22, 4.0, 35.41], [4.35, 2.94, 35.43], [2.86, 5.53, 34.52], [4.32, 7.59, 34.52], [5.83, 4.96, 33.58], [5.79, 1.95, 33.57], [3.58, 3.45, 32.88], [2.13, 7.58, 32.86], [4.29, 6.02, 32.03], [1.5, 4.95, 31.92], [5.79, 3.43, 31.27], [7.29, 5.5, 31.2], [3.01, 6.99, 30.41], [3.01, 3.91, 30.27], [3.61, 9.64, 42.98], [7.95, 9.65, 42.98], [1.42, 8.1, 42.09], [7.23, 7.07, 42.09], [5.77, 9.64, 41.18], [7.22, 11.69, 41.18], [0.02, 9.08, 40.43], [8.62, 6.08, 40.42], [6.5, 7.58, 39.53], [5.04, 11.7, 39.52], [7.21, 10.16, 38.77], [4.34, 9.11, 38.77], [8.67, 7.59, 37.86], [1.41, 9.64, 37.86], [5.79, 11.17, 36.96], [5.76, 8.1, 36.96], [3.6, 9.64, 36.16], [7.95, 9.64, 36.15], [1.39, 8.11, 35.42], [7.25, 7.06, 35.4], [5.77, 9.65, 34.49], [7.23, 11.69, 34.5], [8.68, 9.13, 33.56], [8.66, 6.04, 33.57], [6.49, 7.58, 32.82], [5.08, 11.7, 32.81], [7.16, 10.19, 31.95], [4.33, 9.13, 31.98], [8.67, 7.55, 31.15], [1.35, 9.64, 31.21], [5.59, 11.13, 30.15], [5.67, 8.18, 30.31], [6.51, 1.42, 42.98], [2.13, 1.43, 42.98], [4.33, 12.21, 42.09], [1.42, 11.18, 42.09], [8.68, 1.42, 41.18], [1.41, 3.47, 41.18], [2.93, 0.86, 40.43], [2.8, 10.19, 40.42], [0.69, 11.69, 39.53], [7.95, 3.48, 39.52], [1.39, 1.94, 38.77], [7.24, 0.89, 38.77], [2.86, 11.7, 37.86], [4.32, 1.42, 37.86], [8.7, 2.95, 36.96], [8.67, 12.21, 36.96], [6.5, 1.42, 36.16], [2.14, 1.42, 36.15], [4.3, 12.22, 35.39], [1.42, 11.18, 35.38], [8.68, 1.41, 34.5], [1.41, 3.48, 34.53], [2.88, 0.85, 33.57], [2.82, 10.21, 33.58], [0.64, 11.73, 32.78], [8.02, 3.45, 32.83], [1.38, 1.99, 31.87], [7.28, 0.92, 31.89], [2.87, 11.67, 31.22], [4.31, 1.43, 31.2], [8.66, 2.94, 30.22], [8.71, 12.16, 30.12]], "relaxed_positions_A": [[8.71, 0.49, 8.23], [2.18, 1.73, 7.42], [2.18, 3.06, 9.75], [0.0, 4.61, 9.89], [8.72, 0.02, 12.05], [2.18, 1.57, 12.0], [2.18, 3.08, 14.2], [0.0, 4.62, 14.2], [0.0, 0.0, 16.38], [2.18, 1.54, 16.38], [2.18, 3.08, 18.56], [0.0, 4.62, 18.56], [0.0, 0.0, 20.74], [2.18, 1.54, 20.74], [2.18, 3.08, 22.92], [0.0, 4.62, 22.92], [8.63, 0.02, 25.07], [2.18, 1.44, 25.02], [2.31, 2.83, 27.25], [0.16, 4.35, 27.2], [7.84, 9.68, 29.68], [2.24, 1.32, 29.46], [8.71, 6.65, 8.23], [2.18, 7.9, 7.42], [2.18, 9.22, 9.75], [0.0, 10.77, 9.89], [8.72, 6.19, 12.05], [2.18, 7.74, 12.0], [2.18, 9.25, 14.2], [0.0, 10.79, 14.2], [0.0, 6.17, 16.38], [2.18, 7.71, 16.38], [2.18, 9.25, 18.56], [0.0, 10.79, 18.56], [0.0, 6.17, 20.74], [2.18, 7.71, 20.74], [2.18, 9.25, 22.92], [0.0, 10.79, 22.92], [-0.02, 6.16, 25.14], [2.19, 7.72, 25.08], [2.1, 9.75, 26.85], [8.59, 11.14, 27.45], [0.95, 5.42, 29.59], [1.41, 8.11, 28.8], [4.35, 0.49, 8.23], [6.54, 1.73, 7.42], [6.54, 3.06, 9.75], [4.36, 4.61, 9.89], [4.36, 0.02, 12.05], [6.54, 1.57, 12.0], [6.54, 3.08, 14.2], [4.36, 4.62, 14.2], [4.36, 0.0, 16.38], [6.54, 1.54, 16.38], [6.54, 3.08, 18.56], [4.36, 4.62, 18.56], [4.36, 0.0, 20.74], [6.54, 1.54, 20.74], [6.54, 3.08, 22.92], [4.36, 4.62, 22.92], [4.39, 0.02, 25.05], [6.52, 1.58, 25.08], [6.57, 2.98, 27.34], [4.37, 4.5, 27.33], [3.55, 9.59, 29.62], [6.46, 1.36, 29.46], [4.35, 6.65, 8.23], [6.54, 7.9, 7.42], [6.54, 9.22, 9.75], [4.36, 10.77, 9.89], [4.36, 6.19, 12.05], [6.54, 7.74, 12.0], [6.54, 9.25, 14.2], [4.36, 10.79, 14.2], [4.36, 6.17, 16.38], [6.54, 7.71, 16.38], [6.54, 9.25, 18.56], [4.36, 10.79, 18.56], [4.36, 6.17, 20.74], [6.54, 7.71, 20.74], [6.54, 9.25, 22.92], [4.36, 10.79, 22.92], [4.38, 6.17, 25.16], [6.54, 7.77, 25.21], [6.3, 9.27, 27.51], [4.4, 11.1, 27.42], [5.17, 5.5, 29.7], [7.3, 6.82, 28.72], [0.74, 5.51, 43.05], [5.07, 5.53, 43.05], [7.26, 3.98, 42.17], [4.36, 2.95, 42.16], [2.9, 5.52, 41.25], [4.35, 7.57, 41.26], [5.87, 4.96, 40.5], [5.74, 1.96, 40.5], [3.63, 3.46, 39.6], [2.17, 7.57, 39.6], [4.33, 6.04, 38.84], [1.46, 4.99, 38.84], [5.8, 3.47, 37.93], [7.26, 5.52, 37.93], [2.92, 7.05, 37.04], [2.89, 3.98, 37.04], [0.72, 5.52, 36.23], [5.08, 5.52, 36.23], [7.26, 3.98, 35.47], [4.37, 2.94, 35.51], [2.9, 5.53, 34.59], [4.36, 7.58, 34.61], [5.86, 4.99, 33.63], [5.82, 1.93, 33.62], [3.6, 3.45, 32.95], [2.19, 7.56, 32.88], [4.36, 5.96, 32.04], [1.52, 4.93, 31.95], [5.82, 3.44, 31.35], [7.35, 5.51, 31.26], [3.12, 7.04, 30.4], [3.12, 3.9, 30.32], [3.64, 9.62, 43.05], [7.98, 9.64, 43.05], [1.45, 8.09, 42.17], [7.27, 7.06, 42.16], [5.81, 9.63, 41.25], [7.26, 11.68, 41.26], [0.05, 9.07, 40.5], [8.65, 6.07, 40.5], [6.54, 7.57, 39.6], [5.07, 11.68, 39.6], [7.24, 10.15, 38.84], [4.37, 9.1, 38.84], [8.71, 7.58, 37.93], [1.44, 9.63, 37.93], [5.82, 11.16, 37.04], [5.8, 8.09, 37.04], [3.63, 9.63, 36.23], [7.99, 9.63, 36.23], [1.44, 8.1, 35.47], [7.27, 7.05, 35.45], [5.81, 9.64, 34.58], [7.26, 11.68, 34.57], [8.72, 9.12, 33.61], [8.7, 6.06, 33.61], [6.51, 7.61, 32.85], [5.11, 11.7, 32.88], [7.21, 10.21, 32.0], [4.35, 9.17, 31.98], [8.71, 7.55, 31.16], [1.39, 9.64, 31.24], [5.55, 11.18, 30.23], [5.69, 8.18, 30.32], [6.55, 1.4, 43.05], [2.17, 1.42, 43.05], [4.36, 12.2, 42.17], [1.45, 11.17, 42.16], [8.71, 1.41, 41.25], [1.44, 3.46, 41.26], [2.96, 0.85, 40.5], [2.84, 10.18, 40.5], [0.72, 11.68, 39.6], [7.98, 3.46, 39.6], [1.43, 1.93, 38.84], [7.28, 0.88, 38.84], [2.9, 11.69, 37.93], [4.35, 1.41, 37.93], [8.73, 2.94, 37.04], [8.7, 12.2, 37.04], [6.53, 1.41, 36.23], [2.17, 1.41, 36.23], [4.34, 12.2, 35.47], [1.45, 11.16, 35.44], [8.71, 1.4, 34.57], [1.45, 3.47, 34.6], [2.91, 0.86, 33.63], [2.86, 10.2, 33.64], [0.68, 11.72, 32.85], [8.05, 3.45, 32.9], [1.43, 1.98, 31.94], [7.31, 0.91, 31.96], [2.9, 11.66, 31.27], [4.34, 1.43, 31.28], [8.72, 2.93, 30.3], [8.81, 12.14, 30.19]], "largest_force_eV_per_A": 0.052}, "notes_on_the_results": {"warnings": ["The joined cell has rearranged, moving an atom of Al in AlSb by 2.9 Å, and another search could end elsewhere.", "The crystals have begun to react or mix, and the values include that. These atoms have lost at least half of their shortest bonds to their own crystal, and are bonded to the other: 2 Sb of AlSb (from Al to V)."]}, "run_times": ["structure search with the learned potential PET-MAD and D3 (184 atoms): 607 s on 16 vCPUs (AMD EPYC).", "r²SCAN+rVV10 potentials and edges of a bulk crystal in our DFT code (2 atoms): 8 s on 16 vCPUs (AMD EPYC).", "HSE06 band edges of a bulk crystal in our DFT code (2 atoms): 15 s on 16 vCPUs (AMD EPYC).", "r²SCAN+rVV10 relaxation of a slab in our DFT code, 5 runs (88 to 184 atoms): 67 to 2,032 s each on 16 vCPUs (Intel Xeon).", "r²SCAN+rVV10 single point of a slab in our DFT code, 2 runs (184 atoms): 293 to 315 s each on 60 vCPUs (Intel Xeon).", "r²SCAN+rVV10 single point of a slab in our DFT code, 3 runs (88 to 96 atoms): 184 to 276 s each on 16 vCPUs (Intel Xeon)."]}